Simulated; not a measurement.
{"property": "how strain changes a point defect's energies", "host": "rutile SnO2", "formula": "SnO2", "defect": "N on a site of O paired with Nb on a site of Sn", "symbol": "N_O–Nb_Sn", "method": "Plane-wave PAW DFT, in a supercell of 120 sites with one k-point away from Γ, Gaussian smearing of 0.01 eV and no symmetry, at 0 K and without vibrations, dispersion or spin–orbit coupling. Each charge starts from its own lowest site, structure and spin, which a search of many sites, rebonded shapes and random moves had found in r²SCAN and HSE06, without strain and with an older build. HSE06 relaxed the atoms to 0.005 eV/Å without strain, and to 0.01 at each strain of the series. DD-r²SCAN and r²SCAN each moved the atoms again, without strain. Each method has its own lattice and elastic constants, and its cutoff's middle is 510 eV in HSE06, 570 eV in DD-r²SCAN and 570 eV in r²SCAN. DD-r²SCAN is a dielectric-dependent global hybrid on r²SCAN, whose 24.3% of exact exchange is the inverse of r²SCAN's optical permittivity. G₀W₀ gives only the slope of the host's gap, on r²SCAN's orbitals and lattice and among 4×4×4 k-points, and warned that its gap or screening isn't converged. Each relaxed cell was searched for lower electronic states, with an open shell's net spin held. A strained one starts from the unstrained structure and magnetic order, so another form may come lower under strain. Dipoles come from the stress less the perfect supercell's, averaged over the defect's own symmetry. Charged formation energies have Kumagai and Oba's correction, with r²SCAN's static permittivity and its slope in the strain. Their dipoles take the band edge's own slope, in place of the program's estimated offset.", "known_error": "Against measurements, and as a share of their mean size, HSE06 missed the volumes of 12 dopants in Si, Ge, GaAs and diamond by 20% on average, the pressure shifts of 16 levels in Si, Ge, GaAs and InP by 19%, and the traceless dipoles of 6 defects in Si and diamond by 26%, with every clear sign right. Most of those levels' shifts are largely the band's own. No other host was checked, and so no oxide or nitride.", "definitions": "Strain and stress are positive in tension. The conventional cell's a lies along x and its b in the plane of x and y, and tensors are listed as xx, yy, zz, yz, xz and xy. The elastic dipole is minus the formation energy's slope in the strain, with the atoms' chemical potentials fixed. The relaxation volume is that energy's slope in the pressure, where 1 Å³ is 6.24 meV/GPa. It's the crystal's change of volume at a fixed number of sites. An atom's listed neighbours are only its nearest, and may leave out bonds that are over about a tenth longer. A charged defect's values depend on where its electrons go, and have the Fermi level tied to the valence band's top unless they name the conduction band. Where a strain splits either edge, dipoles and slopes take its mean, while the series takes the highest valence state and the lowest conduction one. Under biaxial strain the crystal is a film on the named plane with a free face, and under uniaxial stress a bar along the named direction with free sides, both by linear elasticity. The values hold only for the printed form and its copies under the host's symmetry. Any form on an unlike site or along an unlike bond wasn't strained, though it can lie close in energy and have slopes of the other sign.", "notes": ["At the charge +1: In the search this pair lay above its separated parts at every Fermi level, so it isn't bound, and would last only while they can't move.", "By the search it can also take the charge +6, at which it wasn't strained.", "All the methods share a supercell and k-point that needn't have the host's symmetry. Where an unpaired electron has nearly equal orbitals to choose from, that can pick one or turn the dipole."], "host_crystal": {"space_group": "P4_2/mnm", "a_b_c_Å": {"HSE06": [4.755, 4.755, 3.188], "DD-r²SCAN": [4.721, 4.721, 3.172], "r²SCAN": [4.76, 4.76, 3.201]}, "volume_per_atom_Å3": {"HSE06": 12.01, "DD-r²SCAN": 11.78, "r²SCAN": 12.08}, "bulk_modulus_GPa": {"HSE06": 206, "DD-r²SCAN": 227, "r²SCAN": 203}, "elastic_constants_in_HSE06_GPa": {"C11": 259, "C12": 173, "C13": 155, "C33": 454, "C44": 101, "C66": 206}, "band_gap_eV": {"HSE06": 2.94, "DD-r²SCAN": 4.32, "r²SCAN": 1.78}, "gap_under_pressure_meV_per_GPa": {"HSE06": 55.0, "DD-r²SCAN": 53.7, "r²SCAN": 53.5, "G₀W₀": 69.0}, "dipole_to_add_per_unit_charge_for_the_conduction_band_in_HSE06_eV": [10.5, 10.5, 15.2, 0.0, 0.0, 0.0]}, "states": [{"charge": 1, "net_spin_μB": 1, "structure_in_HSE06": {"point_group_within_0.04_Å": "mm2", "in_words": "One Nb has 5 O at 1.96 to 1.98 Å and 1 N at 2.12 Å, and lies on a site of Sn, which in the perfect crystal has 6 neighbours at a mean 2.06 Å. One N has 2 Sn at 2.12 Å and 1 Nb at 2.12 Å, and lies on a site of O, which in the perfect crystal has 3 neighbours at a mean 2.06 Å. The largest moments, in μB, are 0.79 on N.", "nearest_atoms_Å": ["Nb -0.75 -0.75 0.00", "N 0.75 0.75 0.00", "O -2.13 -2.14 0.00", "O -1.59 0.22 1.51", "O 0.23 -1.59 -1.51", "O 0.23 -1.59 1.51", "O -1.59 0.22 -1.51", "Sn 1.73 1.73 -1.60", "Sn 1.73 1.73 1.60"]}, "Bader_charges_and_volumes_in_HSE06": "Nb +2.98 e and 8.9 Å³; N -1.14 e and 13.7 Å³; the perfect host's O -1.32 e and 13.1 Å³; the perfect host's Sn +2.64 e and 9.8 Å³", "elastic_dipole_eV": {"HSE06": [1.8, 1.8, -1.3, 0.0, 0.0, -0.4], "DD-r²SCAN": [2.3, 2.3, -0.6, 0.0, 0.0, 0.0], "r²SCAN": [1.9, 1.9, -0.8, 0.0, 0.0, -0.4]}, "relaxation_volume_Å3": {"HSE06": 1.0, "DD-r²SCAN": 1.3, "r²SCAN": 1.1}, "relaxation_volume_with_the_Fermi_level_at_the_conduction_band_Å3": {"HSE06": 9.8, "DD-r²SCAN": 9.9, "r²SCAN": 9.7}, "slopes_of_the_formation_energy": {"meV_per_%_of_biaxial_strain": {"(0 0 1)": {"HSE06": -44, "DD-r²SCAN": -50, "r²SCAN": -44}}, "meV_per_%_of_strain_under_uniaxial_stress": {"[1 0 0]": {"HSE06": -9, "DD-r²SCAN": -10, "r²SCAN": -9}}}}, {"charge": 0, "net_spin_μB": 0, "structure_in_HSE06": {"point_group_within_0.1_Å": "m", "in_words": "One Nb has 1 N at 1.85 Å and 5 O at 2.01 to 2.19 Å, and lies on a site of Sn, which in the perfect crystal has 6 neighbours at a mean 2.06 Å. One N has 1 Nb at 1.85 Å and 2 Sn at 2.08 to 2.11 Å, and lies on a site of O, which in the perfect crystal has 3 neighbours at a mean 2.06 Å.", "nearest_atoms_Å": ["Nb 0.42 0.42 0.70", "N -0.42 -0.42 -0.70", "O -0.41 -0.41 2.33", "O 1.43 1.43 -0.73", "O -0.93 1.95 0.81", "O 1.95 -0.93 0.81", "Sn -1.89 -1.89 -0.79", "Sn 0.48 0.48 -2.38", "O 1.42 1.42 2.38"]}, "Bader_charges_and_volumes_in_HSE06": "Nb +2.86 e and 9.2 Å³; N -1.49 e and 13.9 Å³", "elastic_dipole_eV": {"HSE06": [0.3, 0.3, -1.2, 1.0, 1.0, 1.1], "DD-r²SCAN": [1.0, 1.0, -0.6, 0.9, 0.9, 1.2], "r²SCAN": [0.7, 0.7, -0.8, 1.0, 1.0, 1.0]}, "relaxation_volume_Å3": {"HSE06": 0.0, "DD-r²SCAN": 0.5, "r²SCAN": 0.3}, "slopes_of_the_formation_energy": {"meV_per_%_of_biaxial_strain": {"(0 0 1)": {"HSE06": -14, "DD-r²SCAN": -23, "r²SCAN": -19}}, "meV_per_%_of_strain_under_uniaxial_stress": {"[1 0 0]": {"HSE06": -3, "DD-r²SCAN": -5, "r²SCAN": -4}}}}], "levels": [{"transition": "(+1/0)", "notes": ["These charges' lowest forms are different centres, on unlike sites, along unlike axes or with their parts exchanged. So this level and its shifts hold only if the defect can move from one to the other."], "above_the_valence_band_eV": {"HSE06": 1.4, "DD-r²SCAN": 2.04, "r²SCAN": 0.57}, "growth_of_its_distance_from_the_valence_band_meV_per_GPa": {"HSE06": -6, "DD-r²SCAN": -5, "r²SCAN": -5}, "growth_of_its_distance_from_the_conduction_band_meV_per_GPa": {"HSE06": 61, "DD-r²SCAN": 59, "r²SCAN": 59}}], "agreement_of_the_methods": "Each of the defect's volumes and slopes has 3 methods. Of the 7 that aren't close to zero, they agree on every sign, and their range is a median 13% of the largest size. They agree on the order of the charges' volumes.", "series_in_HSE06": {"hydrostatic_pressure": {"volume_change_%": [-1.5, 0.0, 1.5], "pressure_GPa": [3.22, 0.0, -2.96], "band_gap_eV": [3.117, 2.944, 2.778], "charge_+1": {"change_in_formation_energy_meV": [19, 0, -19], "the_same_at_the_conduction_band_meV": [192, 0, -185], "mean_distance_from_Nb_to_its_5_nearest_O_Å": [1.971, 1.976, 1.981], "mean_distance_from_N_to_its_2_nearest_Sn_Å": [2.108, 2.116, 2.123]}, "charge_0": {"change_in_formation_energy_meV": [1, 0, 0], "mean_distance_from_Nb_to_its_1_nearest_N_Å": [1.847, 1.848, 1.85], "mean_distance_from_N_to_its_1_nearest_Nb_Å": [1.847, 1.848, 1.85]}, "(+1/0)_between_different_centres_above_the_valence_band_eV": [1.378, 1.396, 1.415]}, "biaxial_strain_on_(0 0 1)": {"strain_%": [-2.0, -1.0, 0.0, 1.0, 2.0], "stress_GPa": [-6.99, -3.38, 0.0, 3.14, 6.02], "volume_change_per_unit_strain": 1.32, "band_gap_eV": [3.184, 3.058, 2.944, 2.844, 2.76], "rise_of_the_valence_top_beyond_its_mean_slope_meV": [-8, -2, 0, -2, -9], "charge_+1": {"change_in_formation_energy_meV": [87, 44, 0, -46, -93], "the_same_at_the_conduction_band_meV": [327, 158, 0, -146, -277], "mean_distance_from_Nb_to_its_5_nearest_O_Å": [1.972, 1.974, 1.976, 1.978, 1.979], "mean_distance_from_N_to_its_2_nearest_Sn_Å": [2.112, 2.113, 2.116, 2.117, 2.118]}, "charge_0": {"change_in_formation_energy_meV": [30, 15, 0, -14, -26], "mean_distance_from_Nb_to_its_1_nearest_N_Å": [1.848, 1.848, 1.848, 1.848, 1.848], "mean_distance_from_N_to_its_1_nearest_Nb_Å": [1.848, 1.848, 1.848, 1.848, 1.848]}, "(+1/0)_between_different_centres_above_the_valence_band_eV": [1.339, 1.367, 1.396, 1.428, 1.463]}, "uniaxial_stress_along_[1 0 0]": {"strain_%": [-1.0, 0.0, 1.0], "stress_GPa": [-1.34, 0.0, 1.36], "volume_change_per_unit_strain": 0.27, "band_gap_eV": [2.968, 2.944, 2.923], "charge_+1": {"change_in_formation_energy_meV": [6, 0, -12], "the_same_at_the_conduction_band_meV": [30, 0, -33], "mean_distance_from_Nb_to_its_5_nearest_O_Å": [1.976, 1.976, 1.977], "mean_distance_from_N_to_its_2_nearest_Sn_Å": [2.115, 2.116, 2.116]}, "charge_0": {"change_in_formation_energy_meV": [3, 0, -3], "mean_distance_from_Nb_to_its_1_nearest_N_Å": [1.848, 1.848, 1.848], "mean_distance_from_N_to_its_1_nearest_Nb_Å": [1.848, 1.848, 1.848]}, "(+1/0)_between_different_centres_above_the_valence_band_eV": [1.393, 1.396, 1.405]}}, "run_times": ["HSE06 relaxation and search for lower states of the perfect supercell, in the DFT code (120 atoms): 27 s on one H200.", "HSE06 relaxation and search for lower states, in the DFT code, 2 runs (120 atoms): 26 to 32 s each on one H100.", "HSE06 relaxations and searches for lower states under strain of the perfect supercell, in the DFT code, 2 runs (120 atoms): 42 to 43 s each on one H200.", "HSE06 relaxations and searches for lower states under strain of the perfect supercell, in the DFT code (120 atoms): 67 s on one H100.", "HSE06 relaxations and searches for lower states under strain, in the DFT code, 2 runs (120 atoms): 150 to 156 s each on one H100.", "DD-r²SCAN relaxation and search for lower states of the perfect supercell, in the DFT code (120 atoms): 31 s on one H200.", "DD-r²SCAN relaxation and search for lower states, in the DFT code, 2 runs (120 atoms): 38 to 42 s each on one H100.", "r²SCAN relaxation and search for lower states of the perfect supercell, in the DFT code (120 atoms): 69 s on 8 vCPUs (AMD EPYC).", "r²SCAN relaxation and search for lower states, in the DFT code, 2 runs (120 atoms): 206 to 226 s each on 8 vCPUs (AMD EPYC 9755)."]}